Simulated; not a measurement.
{"material": "Fm-3m LaAs(100) on Fd-3m Ge(100)", "family": "junctions of semiconductors and insulators", "design": {"substrate": "Ge", "film": "LaAs", "fit": 1}, "method": "Our DFT code. r²SCAN+rVV10 with PAW at 480 eV and a dipole correction, on two stoichiometric slabs that meet at one interface, in vacuum. A metal's slab is about 12 Å thick, and another's about 18 to 22 Å, or less in the densest crystals. The learned potential PET-MAD, with D3, thins the strained film, relaxes each slab's far face, and searches the placings of a few stored endings. It moves a magnetic metal, and some other magnets, only as a whole, and those thin as a usual metal does. For up to three pairs of endings, DFT then relaxes up to 6 Å on each side of the interface, with the rest of the film rigid, and the same atoms of each slab alone. The values are those of the pair with the highest work of separation less the cost of its two cuts, which is the potential's less what the bare slabs gain in DFT. Band edges are the unstrained bulk crystals' in HSE06, plus spin–orbit shifts from r²SCAN in VASP where an element is as heavy as Cu (in a magnet, only with Se, Br, Te or I). They are lined up by the atoms' potentials in each slab's middle, and followed to the interface along any field there. Where a metal's carriers enter r²SCAN's own bands, they are read just behind the relaxed atoms. The crystals were relaxed once beforehand in VASP's r²SCAN+rVV10, and PET-MAD ranked their faces.", "check_against_measurements": {"summary": "The valence offsets were compared with published measurements on 103 pairs, whatever face was measured, and the conduction offsets on 40, many of them derived from measured gaps. They were 0.91 and 0.93 eV off (root mean square). Half of the valence offsets were within 0.38 eV, but 19 missed by over 1 eV, and the worst by 3.9 eV. Sorted afterwards, those with a face that is said to be made neutral by a partly filled plane, or with a warning of a field, did no better than predicting no change, and those with a gap of over 6 eV were about 1.2 eV off. The work and the dipole are unchecked. About a fifth of the library was added after this comparison: most of its magnets, ordered alloys and semimetals, every crystal of over 24 atoms, and those with Pr, Nd or a noble gas.", "properties": {"valence offset": {"bar": "missed, with a mean error in a change of 0.92 eV, against a bar of 0.35 and 1.76 for predicting no change", "least_change_taken_as_resolved": "0.95 eV"}, "conduction offset": {"bar": "missed, with a mean error in a change of 0.70 eV, against a bar of 0.35 and 1.42 for predicting no change", "least_change_taken_as_resolved": "0.95 eV"}}}, "known_limit": "Our DFT code often warns that a k-mesh, which is shifted off Γ, lacks the crystal's symmetry. For 107 bulk crystals with that warning, the HSE06 gaps were within 0.1 eV of VASP's. Its effect on the slabs is untested.", "no_result": "LaAs has no gap in HSE06 with spin–orbit coupling.", "run_times": ["structure search with the learned potential PET-MAD and D3 (154 atoms): 229 s on 16 vCPUs (AMD EPYC).", "r²SCAN+rVV10 potentials and edges of a bulk crystal in our DFT code, 2 runs (2 atoms): 3 to 5 s each on 16 vCPUs (AMD EPYC).", "HSE06 band edges of a bulk crystal in our DFT code, 2 runs (2 atoms): 4 to 5 s each on 16 vCPUs (AMD EPYC)."]}